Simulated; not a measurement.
{"material": "Ruddlesden–Popper Sr₄Ti₃O₁₀, stress-free", "wanted": "its energy against competing phases", "series": ["Ruddlesden–Popper Srₙ₊₁TiₙO₃ₙ₊₁, stress-free: n changes", "Ruddlesden–Popper A₄Ti₃O₁₀, stress-free: A changes", "Ruddlesden–Popper Sr₄M₃O₁₀, stress-free: M changes"], "method": "Plane-wave PAW DFT in VASP 6.6.1 (a patched build, r10), at 0 K and without spin, in a neutral periodic cell, Sr₈Ti₆O₂₀. It has a cutoff of 600 eV, mostly the GW potentials, a correction for Pulay stress, and 16 k-points, moved a quarter of a step off Γ. The learned potential PET-MAD searched for distortions from 34 shaken starts, and PBEsol relaxed its lowest 2 minima and went on from the lowest. Each functional relaxed the atoms and the lattice itself, and went on downhill wherever a vibration at Γ was unstable, alone or with a strain, whose stiffness was taken from the learned potential. So only distortions with this cell's period were tried. Each other phase has its own search and relaxations, in a cell and on a k-mesh of its own. HSE06's energies are for the r²SCAN+rVV10 structures, as PBEsol's on a fine k-mesh plus the hybrid's change from it on a coarse one.", "definitions": "A formula unit is that of the undoped host, Sr₄Ti₃O₁₀, with its share of any added or missing atoms. Energies have no zero-point or thermal part, and no surfaces. A cell's framework is the bonds of the cations on Ti's sites, up to 1.3 times each one's mean length. The cell counts as its phase while it keeps most of the ideal framework's bonds, gains few others, and keeps roughly its shape, so it may be tilted, distorted, or rebuilt around a dopant. Coordinations are Hoppe's effective ones. Other compounds of these elements, which weren't tried, may lie lower.", "known_errors": ["These energies have no check against measurements for such oxides.", "In four cases, finer k-meshes moved these energies by up to 1.5 meV per formula unit (6% of that difference), and HSE06's by up to 4 meV (1% of that one).", "The learned potential slightly favours polar forms. Of the first 135 cells that were searched again from another seed, two ended lower, by 1 and 4 meV per formula unit. "], "a_formula_unit_could_split_into": {"perovskite SrTiO₃": 3.0, "rock-salt SrO": 1.0}, "its energy over the compounds into which it could split, in meV per formula unit": {"r²SCAN+rVV10": -242.3, "PBEsol": -248.2, "LDA": -236.1, "HSE06": -260.2, "methods_agree_on_the_sign": "yes"}, "each_phase_in_r²SCAN+rVV10": {"Ruddlesden–Popper": {"space_group": "Cmce", "a_b_c_A": [3.893, 3.893, 28.077], "volume_per_formula_unit_A3": 212.79, "mean_bond_A_and_coordination": {"Sr": [2.705, 10.3], "Ti": [1.951, 6.0]}, "framework's_bonds": {"ideal": 36, "lost": 0, "new": 0}, "largest_shift_from_an_ideal_site_A": 0.05, "HSE06_gap_eV": 3.4}, "perovskite SrTiO₃": {"space_group": "Cc", "a_b_c_A": [3.899, 3.899, 3.894], "volume_per_formula_unit_A3": 59.2, "mean_bond_A_and_coordination": {"Sr": [2.743, 11.7], "Ti": [1.949, 5.9]}, "framework's_bonds": {"ideal": 24, "lost": 0, "new": 0}, "largest_shift_from_an_ideal_site_A": 0.13, "HSE06_gap_eV": 3.49}, "rock-salt SrO": {"space_group": "Fm-3m", "a_b_c_A": [5.142, 5.142, 5.142], "volume_per_formula_unit_A3": 33.99, "mean_bond_A_and_coordination": {"Sr": [2.571, 6.0]}, "framework's_bonds": {"ideal": 48, "lost": 0, "new": 0}, "largest_shift_from_an_ideal_site_A": 0.0, "HSE06_gap_eV": 4.81}}, "run_times": ["a search with the learned potential PET-MAD, 3 runs (16 to 34 atoms): 47 to 157 s each on 16 vCPUs (AMD EPYC, Intel Xeon).", "PBEsol permittivity and Born charges by perturbation theory in Quantum ESPRESSO (34 atoms): 4,471 s on 32 vCPUs (Intel Xeon).", "PBEsol forces on displaced atoms in Quantum ESPRESSO, 3 runs (34 atoms): 576 to 668 s each on 32 vCPUs (AMD EPYC, Intel Xeon)."]}